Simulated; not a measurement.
{"material": "Pm-3m TiIr₃(110) on P-4m2 HgCdTe₂(100) [zincblende (110)]", "family": "metals on semiconductors and insulators", "design": {"substrate": "HgCdTe2", "film": "TiIr3", "fit": 1}, "method": "One abrupt interface between two stoichiometric slabs in vacuum, at 0 K, with the film strained to the substrate. Indices are on the axes of each space group's standard setting. Each crystal was relaxed beforehand in r²SCAN+rVV10 in VASP. The learned potential PET-MAD ranked its faces and endings, and with D3 chose the arrangement, and but for magnetic metals and some other magnets set the film's thinning and inner displacements and each slab's far face, which DFT holds as they are. r²SCAN+rVV10 in our DFT code (PAW, 480 eV, dipole correction) relaxed up to 6 Å on each side of the interface, and the same atoms of each slab alone, for up to three pairs of endings. The values are those of the pair with the highest work of separation less the cost of its two cuts, which is the potential's less what the bare slabs gain in DFT. Band edges are those of the unstrained bulk crystals in HSE06, plus any spin–orbit shift from r²SCAN in VASP, lined up by the atoms' potentials in each slab's middle, and followed to the interface along any field there.", "check_against_measurements": {"summary": "The barriers were compared with published measurements on 249 pairs, whatever face was measured and with a pair's two barriers related by its measured gap, and were 0.45 eV off for electrons and 0.53 for holes (root mean square), with the largest misses on wide gaps. Their differences between two substrates under one metal beat predicting none, though for electrons only narrowly without the gaps of over 5 eV, but those between two metals on one substrate didn't: they were 0.44 eV off against 0.38, though 70% of those measured at 0.2 eV or more had the right sign. The works were compared with those of 62 pairs, mostly from liquid drops on ceramics or glass and then raised by 28% (the median by which the solid metals' calculated surface energies exceed their liquids' measured surface tensions), and were 0.76 J/m² too high on average, most of all on nitrides, SiC and diamond, and their differences were worse than predicting none (1.04 against 0.54 J/m²). The dipole is unchecked. Where two metals' barriers were calculated to differ by 0.65 eV or more, the measured difference was typically a third of that, so a ranking of metals is the calculation's, and may not hold in real contacts. The 25 electron barriers that were calculated at 0.6 eV or less, with 1.5 eV or more for holes, were 0.5 eV too low on average. About a fifth of the library was added after this comparison: most of its magnets, ordered alloys and semimetals, every crystal of over 24 atoms, and those with Pr, Nd or a noble gas. Eleven electron barriers with those metals, seven of them Cr's, were then 0.77 eV off, or 0.43 without Cr on BN, which was 2.2 eV too low. Three more were stopped unfinished.", "properties": {"electron barrier": {"bar": "missed, with an error in a change of substrate of 0.63 eV, against a bar of 0.40 and 1.31 for predicting no change", "least_change_taken_as_resolved": "0.65 eV"}, "hole barrier": {"bar": "missed, with an error in a change of substrate of 0.80 eV, against a bar of 0.40 and 1.71 for predicting no change", "least_change_taken_as_resolved": "0.8 eV"}}, "failed": {"a barrier's change between two metals on one substrate": "an error of 0.44 eV, against a bar of 0.40 and 0.38 for predicting no change", "work of separation": "an error in a change of 1.04 J/m², against a bar of 0.45 and 0.54 for predicting no change"}}, "known_limit": "Against measurements of liquid metals on crystals with a gap, this method's works of separation did worse than predicting no change. They are those of ideal, clean faces, and can be many times the measured ones, above all on diamond, SiC and nitrides.", "warnings": ["Spin–orbit coupling may close or invert HgCdTe₂'s gap, which these edges don't allow for, so they may be out by a few tenths of an eV.", "Under this face, HgCdTe₂'s ordered cell has planes with unlike shares of Hg and Cd, where a random alloy's are alike. So its bare levels and the values belong to this ordering and ending, and needn't be the alloy's.", "HgCdTe₂ is a small ordered cell, which stands for a crystal whose mixed atoms are usually disordered. Its gap and band edges may differ from a random one's by a few tenths of an eV.", "Nothing tests how far the two crystals would react in time, or whether this interface could be grown. Other faces, endings or oxygen contents can give very different values."], "caution": "Some of these results are doubtful; see the notes after them.", "substrate": {"formula": "HgCdTe2", "space_group": "P-4m2", "lattice_lengths_A": [4.609, 4.609, 6.555], "face": "(100)", "cells_in_the_ending": 1, "outer_planes_before_relaxing": "HgTe, CdTe at 2.3 Å", "on_the_relaxed_bare_face": "each element's outermost atom lies at a depth of 0.0 Å for Te, 0.8 Å for Hg and 2.4 Å for Cd", "hse06_gap_eV": 0.43, "r2scan_rvv10_gap_without_spin_orbit_coupling_eV": 0.29, "spin_orbit_coupling_included": true, "bare_ionisation_energy_eV": 5.2, "bare_electron_affinity_eV": 4.77}, "film": {"formula": "TiIr3", "space_group": "Pm-3m", "lattice_lengths_A": [3.841, 3.841, 3.841], "face": "(110)", "cells_in_the_ending": 1, "outer_planes_before_relaxing": "Ir₂, TiIr at 1.4 Å, Ir₂ at 2.7 Å", "on_the_relaxed_bare_face": "each element's outermost atom lies at a depth of 0.0 Å for Ir and 1.3 Å for Ti", "note": "The lattice lengths are the unstrained crystal's, and the bare levels the strained film's.", "bare_work_function_eV": 4.77}, "fit": "3 cells of TiIr₃(110) on 2 of HgCdTe₂(100), with [1-11] along [001], in 60.4 Å² and 100 atoms; the film is strained by −1.5% and −2.0% in the plane and +1.1% along its normal", "values": {"electron_barrier_eV": -0.31, "hole_barrier_eV": 0.74, "work_of_separation_J_per_m2": 2.17, "shortest_distance_across_A": 2.65, "interface_dipole_eV": 0.31}, "standard_errors": {"electron_barrier_eV": 0.31, "hole_barrier_eV": 0.31, "interface_dipole_eV": 0.33}, "definitions": {"electron_barrier_eV": "The substrate's conduction edge less the Fermi level.", "hole_barrier_eV": "The Fermi level less the substrate's valence edge.", "work_of_separation_J_per_m2": "The energy to part the interface into two relaxed slabs, with the film still strained.", "shortest_distance_across_A": "The shortest distance between an atom of the substrate and one of the film.", "interface_dipole_eV": "How far joining raises the film's levels against the substrate's, from where a common vacuum level puts them.", "standard_errors": "Rough allowances for tied endings, a field in a slab, charge in r²SCAN's bands or a semimetal's gap on the k-mesh. They aren't statistical, and leave out the method's own error."}, "search": ["the learned potential PET-MAD, with D3's dispersion, relaxed 32 placings of 4 pairs of endings, and has a work of separation of 2.24 J/m² for this one", "HgCdTe₂ ends, before relaxing and in one cell of its face, in HgTe, CdTe at 2.3 Å", "TiIr₃ ends, before relaxing and in one cell of its face, in Ir₂, TiIr at 1.4 Å, Ir₂ at 2.7 Å", "HgCdTe₂'s indices are on its ordered cell's axes, and its (100) is the (110) face of its parent zincblende"], "other_endings": ["in the same DFT with HgCdTe₂ ending in CdTe, HgTe at 2.3 Å, which ranks 0.00 J/m² behind: electron barrier −0.43 eV, hole barrier 0.86 eV, dipole +0.53 eV and work of separation 2.17 J/m², with a bare ionisation energy of 5.10 eV for HgCdTe₂ and Ir–Te nearest across (its joined cell's furthest atom, of Te, moved 0.67 Å; less sure, for charge in r²SCAN's own bands and a negative barrier)", "in the same DFT with TiIr₃ ending in TiIr, Ir₂ at 1.4 Å, TiIr at 2.7 Å, which ranks 0.25 J/m² behind: electron barrier −0.48 eV, hole barrier 0.91 eV, dipole +0.06 eV and work of separation 1.93 J/m², with a bare work function of 4.35 eV for TiIr₃ and Ir–Te nearest across (its joined cell's furthest atom, of Hg, moved 0.89 Å; less sure, for charge in r²SCAN's own bands and a negative barrier)", "another pair of endings ties with the first, in this ranking or in the potential's alone, so its values could have come first"], "bonding": "shortest distance across 2.65 Å (Ir–Hg, the film's atom first); contacts within 1.17 times their covalent radii and 0.7 Å of both atoms' shortest: Ir–Hg 9.9 per nm² at 2.65–3.07 Å, Ir–Te 14.9 per nm² at 2.71–3.11 Å, Ti–Te 1.7 per nm² at 2.92 Å, Ti–Hg 1.7 per nm² at 3.01 Å", "structure": {"cell_A": [[0.0, 6.555, 0.0], [-9.218, 0.0, 0.0], [0.0, 0.0, 50.4]], "symbols": "Cd Te Hg Te Cd Te Hg Te Cd Te Hg Te Cd Te Hg Te Cd Te Hg Te Cd Te Hg Te Cd Te Hg Te Cd Te Hg Te Cd Te Hg Te Cd Te Hg Te Ti Ir Ir Ir Ti Ir Ir Ir Ti Ir Ir Ir Ti Ir Ir Ir Ti Ir Ir Ir Ti Ir Ir Ir Ti Ir Ir Ir Ti Ir Ir Ir Ti Ir Ir Ir Ti Ir Ir Ir Ti Ir Ir Ir Ti Ir Ir Ir Ti Ir Ir Ir Ti Ir Ir Ir Ti Ir Ir Ir", "substrate_atoms": 40, "positions_from_the_learned_potential_A": [[-2.3, 2.85, 8.42], [-4.61, 1.51, 7.6], [-4.61, 0.12, 10.02], [-2.3, 4.98, 10.19], [-2.3, 3.28, 12.44], [-4.61, 1.65, 12.44], [-4.61, 0.0, 14.75], [-2.3, 4.91, 14.75], [-2.3, 3.28, 17.05], [-4.61, 1.65, 17.05], [-4.61, 0.0, 19.36], [-2.3, 4.91, 19.36], [-2.3, 3.28, 21.66], [-4.61, 1.65, 21.66], [-4.61, 0.0, 23.97], [-2.3, 4.91, 23.97], [-2.43, 3.27, 26.23], [-4.64, 1.55, 26.36], [-4.84, 0.31, 28.9], [-2.02, 4.28, 29.06], [-6.91, 2.85, 8.42], [-9.21, 1.51, 7.6], [-9.22, 0.12, 10.02], [-6.91, 4.98, 10.19], [-6.91, 3.28, 12.44], [0.0, 1.65, 12.44], [0.0, 0.0, 14.75], [-6.91, 4.91, 14.75], [-6.91, 3.28, 17.05], [0.0, 1.65, 17.05], [0.0, 0.0, 19.36], [-6.91, 4.91, 19.36], [-6.91, 3.28, 21.66], [0.0, 1.65, 21.66], [0.0, 0.0, 23.97], [-6.91, 4.91, 23.97], [-6.86, 3.28, 26.2], [-0.04, 1.79, 26.14], [-8.79, 1.02, 28.74], [-6.75, 4.16, 29.0], [-2.01, 4.29, 42.73], [-3.55, 2.11, 42.8], [-2.77, 6.48, 41.56], [-4.32, 4.29, 41.56], [-3.55, 2.11, 40.15], [-2.01, 4.29, 40.18], [-4.31, 4.3, 38.78], [-2.78, 6.48, 38.78], [-2.01, 4.29, 37.42], [-3.55, 2.11, 37.42], [-2.78, 6.48, 36.04], [-4.32, 4.29, 36.04], [-3.56, 2.11, 34.64], [-2.01, 4.29, 34.69], [-4.31, 4.3, 33.31], [-2.77, 6.48, 33.32], [-2.03, 4.3, 31.99], [-3.58, 2.1, 31.91], [-2.72, 6.46, 30.62], [-4.33, 4.3, 30.58], [-5.08, 6.48, 42.73], [-6.62, 4.29, 42.8], [-5.85, 2.11, 41.56], [-7.39, 6.47, 41.56], [-6.62, 4.29, 40.15], [-5.09, 6.48, 40.18], [-7.39, 6.48, 38.78], [-5.85, 2.11, 38.78], [-5.09, 6.48, 37.42], [-6.62, 4.29, 37.42], [-5.85, 2.11, 36.04], [-7.39, 6.48, 36.04], [-6.63, 4.3, 34.66], [-5.08, 6.47, 34.68], [-7.38, 6.49, 33.31], [-5.85, 2.1, 33.33], [-5.04, 6.46, 31.93], [-6.62, 4.3, 32.01], [-5.92, 2.15, 30.64], [-7.3, 6.43, 30.59], [-8.16, 2.11, 42.73], [-0.48, 6.48, 42.8], [-8.92, 4.3, 41.56], [-1.25, 2.1, 41.56], [-0.48, 6.48, 40.15], [-8.16, 2.11, 40.18], [-1.24, 2.11, 38.78], [-8.93, 4.29, 38.78], [-8.16, 2.11, 37.42], [-0.48, 6.48, 37.42], [-8.93, 4.29, 36.04], [-1.24, 2.11, 36.04], [-0.46, 6.48, 34.64], [-8.16, 2.11, 34.68], [-1.25, 2.11, 33.32], [-8.94, 4.29, 33.31], [-8.18, 2.1, 31.9], [-0.45, 6.48, 31.92], [-8.92, 4.29, 30.61], [-1.28, 2.13, 30.63]], "relaxed_positions_A": [[-2.3, 2.85, 8.42], [-4.61, 1.51, 7.6], [-4.61, 0.12, 10.02], [-2.3, 4.98, 10.19], [-2.3, 3.28, 12.44], [-4.61, 1.65, 12.44], [-4.61, 0.0, 14.75], [-2.3, 4.91, 14.75], [-2.3, 3.28, 17.05], [-4.61, 1.65, 17.05], [-4.61, 0.0, 19.36], [-2.3, 4.91, 19.36], [-2.3, 3.28, 21.66], [-4.61, 1.65, 21.66], [-4.61, 0.0, 23.97], [-2.3, 4.91, 23.97], [-2.43, 3.27, 26.27], [-4.64, 1.51, 26.35], [-4.86, 0.32, 28.95], [-2.01, 4.29, 29.08], [-6.91, 2.85, 8.42], [-9.21, 1.51, 7.6], [-9.22, 0.12, 10.02], [-6.91, 4.98, 10.19], [-6.91, 3.28, 12.44], [0.0, 1.65, 12.44], [0.0, 0.0, 14.75], [-6.91, 4.91, 14.75], [-6.91, 3.28, 17.05], [0.0, 1.65, 17.05], [0.0, 0.0, 19.36], [-6.91, 4.91, 19.36], [-6.91, 3.28, 21.66], [0.0, 1.65, 21.66], [0.0, 0.0, 23.97], [-6.91, 4.91, 23.97], [-6.88, 3.23, 26.2], [-0.06, 1.75, 26.12], [-8.82, 1.02, 28.75], [-6.77, 4.15, 28.93], [-2.0, 4.32, 42.75], [-3.54, 2.14, 42.82], [-2.76, 6.51, 41.58], [-4.31, 4.32, 41.58], [-3.54, 2.14, 40.17], [-2.0, 4.32, 40.19], [-4.3, 4.33, 38.8], [-2.77, 6.5, 38.8], [-2.0, 4.32, 37.43], [-3.54, 2.14, 37.43], [-2.77, 6.51, 36.06], [-4.31, 4.32, 36.06], [-3.54, 2.14, 34.68], [-2.0, 4.32, 34.7], [-4.3, 4.32, 33.33], [-2.77, 6.51, 33.32], [-2.02, 4.32, 31.99], [-3.57, 2.14, 31.94], [-2.72, 6.5, 30.62], [-4.33, 4.32, 30.57], [-5.07, 6.51, 42.75], [-6.61, 4.32, 42.82], [-5.84, 2.14, 41.58], [-7.38, 6.5, 41.58], [-6.61, 4.32, 40.17], [-5.08, 6.51, 40.19], [-7.38, 6.51, 38.8], [-5.84, 2.13, 38.8], [-5.08, 6.51, 37.43], [-6.61, 4.32, 37.43], [-5.84, 2.14, 36.06], [-7.38, 6.51, 36.06], [-6.61, 4.32, 34.68], [-5.07, 6.5, 34.7], [-7.37, 6.51, 33.34], [-5.84, 2.13, 33.34], [-5.04, 6.5, 31.93], [-6.61, 4.34, 32.02], [-5.91, 2.2, 30.66], [-7.32, 6.46, 30.62], [-8.15, 2.14, 42.75], [-0.47, 6.51, 42.82], [-8.91, 4.33, 41.58], [-1.24, 2.13, 41.58], [-0.47, 6.51, 40.17], [-8.15, 2.14, 40.19], [-1.23, 2.14, 38.8], [-8.92, 4.32, 38.8], [-8.15, 2.14, 37.43], [-0.47, 6.51, 37.43], [-8.92, 4.32, 36.06], [-1.23, 2.14, 36.06], [-0.46, 6.51, 34.67], [-8.15, 2.14, 34.7], [-1.24, 2.14, 33.33], [-8.92, 4.32, 33.34], [-8.18, 2.14, 31.92], [-0.45, 6.49, 31.95], [-8.9, 4.32, 30.6], [-1.28, 2.13, 30.64]], "largest_force_eV_per_A": 0.032}, "notes_on_the_results": {"warnings": ["The Fermi level has reached r²SCAN's own conduction band, whose carriers hold it back, so the barriers are less sure. The edges are read just behind the relaxed atoms.", "A negative barrier's size isn't reliable, since the edges were corrected after the charge had settled, and the k-mesh misses the band's extremum. It means that there is little or no barrier, and that the other is about the gap.", "The crystals have begun to react or mix, and the values include that. These atoms have lost at least half of their shortest bonds to their own crystal, and are bonded to the other: 1 Te of HgCdTe₂ (from Hg to Ir) and 1 Hg of HgCdTe₂ (from Te to Ir)."]}, "run_times": ["structure search with the learned potential PET-MAD and D3 (100 atoms): 162 s on 16 vCPUs (Intel Xeon).", "r²SCAN+rVV10 potentials and edges of a bulk crystal in our DFT code (4 atoms): 4 s on 16 vCPUs (AMD EPYC).", "HSE06 band edges of a bulk crystal in our DFT code (4 atoms): 8 s on 16 vCPUs (AMD EPYC).", "r²SCAN+rVV10 relaxation of a slab in our DFT code, 7 runs (40 to 100 atoms): 50 to 441 s each on 16 vCPUs (AMD EPYC, Intel Xeon).", "r²SCAN+rVV10 single point of a slab in our DFT code, 3 runs (100 atoms): 248 to 339 s each on 60 vCPUs (Intel Xeon).", "r²SCAN+rVV10 single point of a slab in our DFT code, 4 runs (40 to 60 atoms): 56 to 192 s each on 16 vCPUs (AMD EPYC, Intel Xeon)."]}